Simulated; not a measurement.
{"formula": "Ta5Se8", "space_group": "C2/m", "property": "orbital make-up of the electronic states", "method": {"name": "r²SCAN, with Löwdin's projections of the states", "program": "our DFT code", "known_error": "In our tests on 61 crystals, our DFT code and VASP agreed within 0.05 eV on a centre and 1 point on a share nine times in ten, but another choice of orbitals often changes a share by 10 to 60% of itself, and typically moves a centre by 0.1 eV, or by 0.3 for an early metal's d and 0.7 for a metal's p."}, "notes": ["Our DFT code projects the states on free atoms' orbitals, made orthogonal by Löwdin's method, and our own script averages over energy, so counts and shares are approximate.", "A shell's centre is the mean energy of the middle 80% of its filled states, over all its element's atoms, and its marks are the means around their 10% and 90% points. Its count includes its share of the bonds, so a formally empty shell has one too.", "Energies are from the Fermi level, and states are counted down to −17 eV. A shell may have gaps between its marks, so its centre is a mean and needn't be a level. Weight in a distant band can pull a mark far out, and the centre too.", "Densities of states are of both spins, and are converged to about 5%, except beside narrow peaks and in dips. Those at the Fermi level are averaged over about 0.1 eV, so beside a steep edge they take in its tail.", "The rest of the states lies in shells that aren't named, such as most elements' outer s, or in no orbital, as between the atoms. Most metals' empty p shells aren't projected on, so their neighbours' counts and shares take in part of that weight.", "These states are calculated without spin–orbit coupling, which would split Se 4p and Ta 5d.", "The remaining notes are on the crystal's structure and ground state.", "The magnetic orders were compared without spin–orbit coupling, which is strong on Ta, and can change which is lowest.", "r²SCAN can give a metal moments that are too large, or that the real one lacks, and can choose the wrong order."], "structure": {"cell": {"a": 12.376, "b": 7.289, "c": 8.609, "beta": 134.56}, "sites": [["Ta", "2a", 0, 0, 0], ["Ta", "4h", 0, 0.3072, 0.5], ["Ta", "4i", 0.2866, 0, 0.0652], ["Se", "4i", 0.0112, 0, 0.3175], ["Se", "4i", 0.427, 0, 0.6617], ["Se", "8j", 0.2061, 0.2571, 0.1721]], "relaxed_in": "r²SCAN", "starting_structure": "a guess, made by putting other elements into another crystal's structure, and relaxing or resizing it with learned potentials"}, "values": {"filled_shells": {"Ta 5d": {"electrons_per_atom": 3.9, "centre_eV": -3.16, "lower_mark_eV": null, "upper_mark_eV": -0.6}, "Se 4p": {"electrons_per_atom": 4.4, "centre_eV": -4.05, "lower_mark_eV": -6.2, "upper_mark_eV": -2.1}}, "states_at_the_fermi_level_per_eV_per_atom": 0.22, "mean_states_per_eV_per_atom_in_ranges_from_the_fermi_level": {"−1.5 to 0 eV": 0.41, "−0.3 to 0 eV": 0.24, "0 to 0.3 eV": 0.38, "0 to 1.5 eV": 0.46}, "shares_at_the_fermi_level_percent": {"Ta 5d": 75, "Se 4p": 20, "the rest": 5}, "states_at_the_fermi_level_per_eV_per_atom_of_its_element": {"Ta 5d": 0.43, "Se 4p": 0.073}}, "ground_state": {"method": "r²SCAN", "program": "our DFT code", "energy_above_hull_meV_per_atom": 31, "magnetic_order": "antiferromagnetic"}, "notes_on_the_results": {"notes": ["Part of Ta 5d lies far down, among the s bands, which pull its lower mark down to −8.6 eV, so that isn't given as a value.", "Within 1.5 eV of the Fermi level the density of states, per eV and atom and averaged over about 0.1 eV, is highest (0.89) at +0.55 eV. It stays above half of that from +0.18 to +0.72 eV. Within 1.5 eV of the Fermi level it is lowest (0.21) at −0.05 eV."]}, "run_times": {"this_property": ["Our DFT code, r²SCAN single point with density of states (26 atoms, 108 k-points, 726-point k-mesh for the density of states, spin-polarised): 3.7 min on 16 vCPUs (AMD EPYC)."]}}